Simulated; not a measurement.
{"title": "Electromigration through the bulk of PtAl2: activation energies and diffusion coefficients", "crystal": {"formula": "PtAl2", "structure": "fluorite", "space group": "Fm-3m (225)", "r²SCAN conventional cell's edges in Å, and its angles": [5.906, 5.906, 5.906, 90.0, 90.0, 90.0]}, "method": "Plane-wave PAW DFT in our DFT code, in a periodic cell of 96 sites, at the perfect crystal's lattice at 0 K, with no spin–orbit coupling or zero-point energy. The learned potential PET-MAD proposed the starting structures, and gives none of the values. Structures and vibrations are r²SCAN's, without spin, with 0.25 eV of Gaussian smearing and k-points about 0.19 Å⁻¹ apart. Energies are single points on an interpolated mesh that is three times as fine, extrapolated from 0.15 eV of smearing to none, each with a search for lower electronic and magnetic states at 0.38 Å⁻¹. PBEsol and RPBE take those structures, scaled to their own volumes of the crystal. The smooth cutoff's middle is 570 eV in r²SCAN and 360 eV in the others. Each energy is corrected to zero pressure, by r²SCAN's stress and bulk modulus. Saddles are from climbing-image elastic bands, and each carrier counts only the lowest routes that were found.", "lab_check": "This method missed its lab check. The main method differed from the measured values of 12 energies of vacancies' formation and migration by 12% on average; 5 elements' activation energies of self-diffusion by 3% on average; 5 elements' diffusion coefficients at high temperatures by a factor of 6.9 on average (all too low); 7 tracers' activation energies in compounds by 27% on average (5 too high); and 4 tracers' diffusion coefficients in compounds by a factor of 110 on average (all too low). Those are in Al, Co, Cu, Mo, MoSi2, Ni2Si, Ni3Al, NiAl, TiAl and W, and we found no firm value for Ru, Rh or Ir. Only the compounds' tracers were outside our limits. Compounds were taken as exactly stoichiometric, though a slight excess of one element can move their energies by more than these misses.", "our_tests": "In r²SCAN, in five or six crystals of high symmetry, cells of over twice the size moved 24 single defects' formation energies by 2% on average (0.13 eV at most), and 10 vacancies' barriers by 2% (0.08 eV). One of those cells' 9 searches for an interstitial missed its lowest form, by 0.2 eV. Denser k-points moved such energies by under 1% on average, and prefactors by up to threefold. A second search, on another potential, repeated 20 of 20 defects' barriers, and VASP's single points differed on 13 by under 1% on average (0.04 eV at most). A search can still miss a lower form or route. ", "about": "A current moves atoms by biasing their diffusion, and this gives that diffusion through the bulk, from the listed carriers alone. Their walks' count of parallel paths can be threefold off. A narrow line's surfaces and boundaries are usually faster. An activation energy is the slope of an Arrhenius plot at 300 °C, and includes the carrier's formation. An element's D is its drift speed under a unit force on its atoms, times kT. It counts only net transport. Cycles that swap like atoms add nothing to it, so a tracer can diffuse many times faster, with a lower activation energy. The faster element's drift first changes the composition, while a void needs whole formula units to leave, whose D is that with the composition kept. The divacancy has one vacancy of each element, and an antisite's vacancy is on the sites that the antisite has joined. Defects are dilute and in equilibrium, which a real film may be far from at 400 °C or less. All methods take their entropies from r²SCAN's classical harmonic vibrations, with any under 1.0 THz raised to that, and with an even thermal expansion to first order. Electrons' and spins' entropies are left out. A compound's formation energies are effective ones: the slope of the Arrhenius plot of a defect's number at 300 °C, at a fixed composition, which is about zero for the defect that holds an excess. An excess of either element is held in solution, though a real crystal may shed it as another phase. The temperatures stand for a working chip, an accelerated test and the hottest step in making its wiring, at zero pressure. The current's force isn't calculated here.", "carriers that rest as other defects, in r²SCAN": {"Pt antisite with a vacancy": "2 × Al vacancy and Pt interstitial"}, "by composition": {"stoichiometric": {"in any direction": {"each carrier's activation energy at its limiting saddle, eV": {"Al vacancy": {"r²SCAN": 3.11, "PBEsol": 3.13, "RPBE": 2.7}, "Pt vacancy": {"r²SCAN": 4.65, "PBEsol": 4.3, "RPBE": 4.2}, "Al antisite with a vacancy": {"r²SCAN": 5.4, "PBEsol": 4.84, "RPBE": 4.72}, "Pt antisite with a vacancy": {"r²SCAN": 5.61, "PBEsol": 5.67, "RPBE": 5.01}, "divacancy": {"r²SCAN": 4.71, "PBEsol": 4.39, "RPBE": 4.2}, "Al interstitial": {"r²SCAN": 1.92, "PBEsol": 1.65, "RPBE": 1.74}, "Pt interstitial": {"r²SCAN": 3.08, "PBEsol": 2.87, "RPBE": 2.93}}, "Al": {"set mainly, in r²SCAN at 300 °C, by the": "Al interstitial", "activation energy, eV": {"r²SCAN": 1.92, "PBEsol": 1.65, "RPBE": 1.74, "spread": "0.27 eV, or 15% of their mean size"}, "r²SCAN prefactor, cm²/s": 0.04, "r²SCAN activation volume, in atoms' volumes": -0.5, "log10 of D, in cm²/s": {"100 °C": {"r²SCAN": -27.3, "PBEsol": -23.6, "RPBE": -25.0, "spread": 3.7}, "300 °C": {"r²SCAN": -18.3, "PBEsol": -15.9, "RPBE": -16.7, "spread": 2.4}, "400 °C": {"r²SCAN": -15.8, "PBEsol": -13.7, "RPBE": -14.5, "spread": 2.1}}}, "Pt": {"set mainly, in r²SCAN at 300 °C, by the": "Pt interstitial", "activation energy, eV": {"r²SCAN": 3.08, "PBEsol": 2.87, "RPBE": 2.93, "spread": "0.21 eV, or 7% of their mean size"}, "r²SCAN prefactor, cm²/s": 0.02, "r²SCAN activation volume, in atoms' volumes": -0.23, "log10 of D, in cm²/s": {"100 °C": {"r²SCAN": -43.2, "PBEsol": -40.4, "RPBE": -41.2, "spread": 2.8}, "300 °C": {"r²SCAN": -28.7, "PBEsol": -26.9, "RPBE": -27.4, "spread": 1.8}, "400 °C": {"r²SCAN": -24.7, "PBEsol": -23.1, "RPBE": -23.5, "spread": 1.6}}}, "whole formula units": {"set mainly, in r²SCAN at 300 °C, by the": "Pt interstitial", "activation energy, eV": {"r²SCAN": 3.08, "PBEsol": 2.87, "RPBE": 2.93, "spread": "0.21 eV, or 7% of their mean size"}, "r²SCAN prefactor, cm²/s": 0.07, "r²SCAN activation volume, in atoms' volumes": -0.23, "log10 of D, in cm²/s": {"100 °C": {"r²SCAN": -42.8, "PBEsol": -39.9, "RPBE": -40.7, "spread": 2.9}, "300 °C": {"r²SCAN": -28.2, "PBEsol": -26.4, "RPBE": -26.9, "spread": 1.8}, "400 °C": {"r²SCAN": -24.2, "PBEsol": -22.7, "RPBE": -23.1, "spread": 1.5}}}}}, "0.2 at.% more Al": {"in any direction": {"each carrier's activation energy at its limiting saddle, eV": {"Al vacancy": {"r²SCAN": 3.6, "PBEsol": 3.49, "RPBE": 3.09}, "Pt vacancy": {"r²SCAN": 3.66, "PBEsol": 3.58, "RPBE": 3.41}, "Al antisite with a vacancy": {"r²SCAN": 2.92, "PBEsol": 3.05, "RPBE": 2.76}, "Pt antisite with a vacancy": {"r²SCAN": 7.59, "PBEsol": 7.1, "RPBE": 6.59}, "divacancy": {"r²SCAN": 4.21, "PBEsol": 4.03, "RPBE": 3.81}, "Al interstitial": {"r²SCAN": 1.42, "PBEsol": 1.29, "RPBE": 1.35}, "Pt interstitial": {"r²SCAN": 4.07, "PBEsol": 3.59, "RPBE": 3.71}}, "Al": {"set mainly, in r²SCAN at 300 °C, by the": "Al interstitial", "activation energy, eV": {"r²SCAN": 1.42, "PBEsol": 1.29, "RPBE": 1.35, "spread": "0.14 eV, or 10% of their mean size"}, "r²SCAN prefactor, cm²/s": 0.001, "r²SCAN activation volume, in atoms' volumes": 0.08, "log10 of D, in cm²/s": {"100 °C": {"r²SCAN": -22.2, "PBEsol": -20.4, "RPBE": -20.4, "spread": 1.8}, "300 °C": {"r²SCAN": -15.5, "PBEsol": -14.3, "RPBE": -14.0, "spread": 1.5}, "400 °C": {"r²SCAN": -13.6, "PBEsol": -12.6, "RPBE": -12.2, "spread": 1.4}}}, "Pt": {"set mainly, in r²SCAN at 300 °C, by the": "Al antisite with a vacancy", "shares in that control, as d ln D / d ln(the carrier's rate)": {"Al antisite with a vacancy": 0.65, "Pt interstitial": 0.34}, "activation energy, eV": {"r²SCAN": 3.33, "PBEsol": 3.59, "RPBE": 2.77, "spread": "0.82 eV, or 26% of their mean size"}, "r²SCAN prefactor, cm²/s": 2e-05, "r²SCAN activation volume, in atoms' volumes": 1.86, "log10 of D, in cm²/s": {"100 °C": {"r²SCAN": -48.1, "PBEsol": -46.9, "RPBE": -41.6, "spread": 6.5}, "300 °C": {"r²SCAN": -33.9, "PBEsol": -30.0, "RPBE": -28.3, "spread": 5.6}, "400 °C": {"r²SCAN": -29.0, "PBEsol": -25.3, "RPBE": -24.7, "spread": 4.3}}}, "whole formula units": {"set mainly, in r²SCAN at 300 °C, by the": "Al antisite with a vacancy", "shares in that control, as d ln D / d ln(the carrier's rate)": {"Al antisite with a vacancy": 0.65, "Pt interstitial": 0.34}, "activation energy, eV": {"r²SCAN": 3.33, "PBEsol": 3.59, "RPBE": 2.77, "spread": "0.82 eV, or 26% of their mean size"}, "r²SCAN prefactor, cm²/s": 7e-05, "r²SCAN activation volume, in atoms' volumes": 1.86, "log10 of D, in cm²/s": {"100 °C": {"r²SCAN": -47.6, "PBEsol": -46.4, "RPBE": -41.1, "spread": 6.5}, "300 °C": {"r²SCAN": -33.4, "PBEsol": -29.5, "RPBE": -27.8, "spread": 5.6}, "400 °C": {"r²SCAN": -28.5, "PBEsol": -24.8, "RPBE": -24.3, "spread": 4.2}}}}}, "0.2 at.% more Pt": {"in any direction": {"each carrier's activation energy at its limiting saddle, eV": {"Al vacancy": {"r²SCAN": 2.86, "PBEsol": 2.96, "RPBE": 2.41}, "Pt vacancy": {"r²SCAN": 5.15, "PBEsol": 4.66, "RPBE": 4.77}, "Al antisite with a vacancy": {"r²SCAN": 6.66, "PBEsol": 5.73, "RPBE": 6.15}, "Pt antisite with a vacancy": {"r²SCAN": 4.6, "PBEsol": 4.95, "RPBE": 3.87}, "divacancy": {"r²SCAN": 4.96, "PBEsol": 4.56, "RPBE": 4.48}, "Al interstitial": {"r²SCAN": 2.17, "PBEsol": 1.82, "RPBE": 2.03}, "Pt interstitial": {"r²SCAN": 2.58, "PBEsol": 2.52, "RPBE": 2.35}}, "Al": {"set mainly, in r²SCAN at 300 °C, by the": "Al interstitial", "activation energy, eV": {"r²SCAN": 2.17, "PBEsol": 1.82, "RPBE": 2.03, "spread": "0.35 eV, or 17% of their mean size"}, "r²SCAN prefactor, cm²/s": 0.3, "r²SCAN activation volume, in atoms' volumes": -0.82, "log10 of D, in cm²/s": {"100 °C": {"r²SCAN": -29.9, "PBEsol": -25.2, "RPBE": -28.0, "spread": 4.7}, "300 °C": {"r²SCAN": -19.7, "PBEsol": -16.6, "RPBE": -18.4, "spread": 3.1}, "400 °C": {"r²SCAN": -16.8, "PBEsol": -14.3, "RPBE": -15.8, "spread": 2.5}}}, "Pt": {"set mainly, in r²SCAN at 300 °C, by the": "Pt interstitial", "activation energy, eV": {"r²SCAN": 2.58, "PBEsol": 2.52, "RPBE": 2.35, "spread": "0.22 eV, or 9% of their mean size"}, "r²SCAN prefactor, cm²/s": 0.0006, "r²SCAN activation volume, in atoms' volumes": 0.42, "log10 of D, in cm²/s": {"100 °C": {"r²SCAN": -38.1, "PBEsol": -37.2, "RPBE": -35.0, "spread": 3.1}, "300 °C": {"r²SCAN": -25.9, "PBEsol": -25.3, "RPBE": -23.9, "spread": 2.0}, "400 °C": {"r²SCAN": -22.5, "PBEsol": -22.0, "RPBE": -20.9, "spread": 1.6}}}, "whole formula units": {"set mainly, in r²SCAN at 300 °C, by the": "Pt interstitial", "activation energy, eV": {"r²SCAN": 2.58, "PBEsol": 2.52, "RPBE": 2.35, "spread": "0.22 eV, or 9% of their mean size"}, "r²SCAN prefactor, cm²/s": 0.002, "r²SCAN activation volume, in atoms' volumes": 0.42, "log10 of D, in cm²/s": {"100 °C": {"r²SCAN": -37.6, "PBEsol": -36.7, "RPBE": -34.6, "spread": 3.0}, "300 °C": {"r²SCAN": -25.4, "PBEsol": -24.8, "RPBE": -23.5, "spread": 1.9}, "400 °C": {"r²SCAN": -22.1, "PBEsol": -21.6, "RPBE": -20.4, "spread": 1.7}}}}}}, "for reference, copper, calculated alike": {"set mainly, in r²SCAN at 300 °C, by the": "Cu vacancy", "activation energy, eV": {"r²SCAN": 1.96, "PBEsol": 2.07, "RPBE": 1.68, "spread": "0.39 eV, or 20% of their mean size"}, "r²SCAN prefactor, cm²/s": 0.05, "r²SCAN activation volume, in atoms' volumes": 0.83, "log10 of D, in cm²/s": {"100 °C": {"r²SCAN": -27.8, "PBEsol": -29.3, "RPBE": -24.1, "spread": 5.2}, "300 °C": {"r²SCAN": -18.6, "PBEsol": -19.5, "RPBE": -16.1, "spread": 3.4}, "400 °C": {"r²SCAN": -16.0, "PBEsol": -16.8, "RPBE": -13.9, "spread": 2.9}}}}